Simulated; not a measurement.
{"material": "Fd-3m Si(110) on P-4m2 Ga₂AsP(100) [zincblende (110)]", "family": "junctions of semiconductors and insulators", "design": {"substrate": "Ga2AsP", "film": "Si", "fit": 1}, "method": "One abrupt interface between two stoichiometric slabs in vacuum, at 0 K, with the film strained to the substrate. Indices are on the axes of each space group's standard setting. Each crystal was relaxed beforehand in r²SCAN+rVV10 in VASP. The learned potential PET-MAD ranked its faces and endings, and with D3 chose the arrangement, and but for magnetic metals and some other magnets set the film's thinning and inner displacements and each slab's far face, which DFT holds as they are. r²SCAN+rVV10 in our DFT code (PAW, 480 eV, dipole correction) relaxed up to 6 Å on each side of the interface, and the same atoms of each slab alone, for up to three pairs of endings. The values are those of the pair with the highest work of separation less the cost of its two cuts, which is the potential's less what the bare slabs gain in DFT. Band edges are those of the unstrained bulk crystals in HSE06, plus any spin–orbit shift from r²SCAN in VASP, lined up by the atoms' potentials in each slab's middle, and followed to the interface along any field there.", "check_against_measurements": {"summary": "The valence offsets were compared with published measurements on 103 pairs, whatever face was measured, and the conduction offsets on 40, many of them derived from measured gaps. They were 0.91 and 0.93 eV off (root mean square). Half of the valence offsets were within 0.38 eV, but 19 missed by over 1 eV, and the worst by 3.9 eV. Sorted afterwards, those with a face that is said to be made neutral by a partly filled plane, or with a warning of a field, did no better than predicting no change, and those with a gap of over 6 eV were about 1.2 eV off. The work and the dipole are unchecked. About a fifth of the library was added after this comparison: most of its magnets, ordered alloys and semimetals, every crystal of over 24 atoms, and those with Pr, Nd or a noble gas.", "properties": {"valence offset": {"bar": "missed, with a mean error in a change of 0.92 eV, against a bar of 0.35 and 1.76 for predicting no change", "least_change_taken_as_resolved": "0.95 eV"}, "conduction offset": {"bar": "missed, with a mean error in a change of 0.70 eV, against a bar of 0.35 and 1.42 for predicting no change", "least_change_taken_as_resolved": "0.95 eV"}}}, "known_limit": "Our DFT code often warns that a k-mesh, which is shifted off Γ, lacks the crystal's symmetry. For 107 bulk crystals with that warning, the HSE06 gaps were within 0.1 eV of VASP's. Its effect on the slabs is untested.", "warnings": ["Under this face, Ga₂AsP's ordered cell has planes with unlike shares of As and P, where a random alloy's are alike. So its bare levels and the values belong to this ordering and ending, and needn't be the alloy's.", "Ga₂AsP is a small ordered cell, which stands for a crystal whose mixed atoms are usually disordered. Its gap and band edges may differ from a random one's by a few tenths of an eV.", "Nothing tests how far the two crystals would react in time, or whether this interface could be grown. Other faces, endings or oxygen contents can give very different values."], "substrate": {"formula": "Ga2AsP", "space_group": "P-4m2", "lattice_lengths_A": [3.912, 3.912, 5.561], "face": "(100)", "cells_in_the_ending": 1, "outer_planes_before_relaxing": "GaP, GaAs at 2.0 Å", "on_the_relaxed_bare_face": "each element's outermost atom lies at a depth of 0.0 Å for P, 0.5 Å for Ga and 2.1 Å for As", "hse06_gap_eV": 1.76, "r2scan_rvv10_gap_without_spin_orbit_coupling_eV": 1.45, "spin_orbit_coupling_included": true, "bare_ionisation_energy_eV": 5.4, "bare_electron_affinity_eV": 3.64}, "film": {"formula": "Si", "space_group": "Fd-3m", "lattice_lengths_A": [5.431, 5.431, 5.431], "face": "(110)", "cells_in_the_ending": 1, "outer_planes_before_relaxing": "Si₂, Si₂ at 1.9 Å", "note": "The lattice lengths are the unstrained crystal's, and the bare levels the strained film's.", "hse06_gap_eV": 1.12, "r2scan_rvv10_gap_without_spin_orbit_coupling_eV": 0.72, "spin_orbit_coupling_included": false, "bare_ionisation_energy_eV": 5.65, "bare_electron_affinity_eV": 4.54}, "fit": "1 cell of Si(110) on 1 of Ga₂AsP(100), with [1-10] along [010], in 21.8 Å² and 50 atoms; the film is strained by +2.4% and +1.9% in the plane and −1.0% along its normal", "values": {"valence_offset_eV": -0.07, "conduction_offset_eV": -0.71, "work_of_separation_J_per_m2": 2.68, "shortest_distance_across_A": 2.29, "interface_dipole_eV": 0.18, "alignment": "between types I and II, as the two valence edges are nearly level"}, "standard_errors": {}, "definitions": {"valence_offset_eV": "The film's valence edge less the substrate's.", "conduction_offset_eV": "The film's conduction edge less the substrate's.", "work_of_separation_J_per_m2": "The energy to part the interface into two relaxed slabs, with the film still strained.", "shortest_distance_across_A": "The shortest distance between an atom of the substrate and one of the film.", "interface_dipole_eV": "How far joining raises the film's levels against the substrate's, from where a common vacuum level puts them."}, "search": ["the learned potential PET-MAD, with D3's dispersion, relaxed 32 placings of 2 pairs of endings, and has a work of separation of 2.70 J/m² for this one", "Ga₂AsP ends, before relaxing and in one cell of its face, in GaP, GaAs at 2.0 Å", "Si ends, before relaxing and in one cell of its face, in Si₂, Si₂ at 1.9 Å", "Ga₂AsP's indices are on its ordered cell's axes, and its (100) is the (110) face of its parent zincblende", "the far face of Si, away from the interface, is capped with hydrogen, which the count of atoms includes"], "other_endings": ["in the same DFT with Ga₂AsP ending in GaAs, GaP at 2.0 Å, which ranks 0.17 J/m² behind: valence offset −0.04 eV, conduction offset −0.69 eV, dipole +0.23 eV and work of separation 2.51 J/m², with a bare ionisation energy of 5.39 eV for Ga₂AsP and Si–As nearest across (its joined cell's furthest atom, of Ga, moved 0.08 Å)"], "bonding": "shortest distance across 2.29 Å (Si–P, the film's atom first); contacts within 1.17 times their covalent radii and 0.7 Å of both atoms' shortest: Si–P 4.6 per nm² at 2.29 Å, Si–Ga 4.6 per nm² at 2.40 Å", "structure": {"cell_A": [[3.912, 0.0, 0.0], [0.0, 5.561, 0.0], [0.0, 0.0, 60.48]], "symbols": "Ga As Ga P Ga As Ga P Ga As Ga P Ga As Ga P Ga As Ga P Ga As Ga P Si Si Si Si Si Si Si Si Si Si Si Si Si Si Si Si Si Si Si Si Si Si Si Si H H", "substrate_atoms": 24, "positions_from_the_learned_potential_A": [[1.96, 4.55, 8.1], [0.0, 0.17, 7.36], [0.01, 1.43, 9.48], [1.96, 2.78, 9.63], [1.96, 4.15, 11.58], [0.0, 0.04, 11.52], [0.0, 1.44, 13.51], [1.96, 2.78, 13.51], [1.96, 4.12, 15.46], [0.0, 0.0, 15.46], [0.0, 1.44, 17.42], [1.96, 2.78, 17.42], [1.96, 4.12, 19.38], [0.0, 0.0, 19.38], [0.0, 1.44, 21.33], [1.96, 2.78, 21.33], [1.96, 4.12, 23.29], [0.0, 0.0, 23.29], [3.91, 1.43, 25.24], [1.95, 2.77, 25.24], [1.95, 4.13, 27.19], [3.91, 0.01, 27.2], [3.9, 1.35, 29.22], [1.94, 2.74, 29.14], [3.89, 1.23, 51.87], [1.94, 2.55, 51.87], [1.93, 3.99, 50.01], [3.89, 5.35, 50.01], [3.89, 1.2, 48.12], [1.93, 2.57, 48.12], [1.93, 3.98, 46.22], [3.88, 5.35, 46.23], [3.88, 1.2, 44.32], [1.93, 2.57, 44.33], [1.93, 3.98, 42.42], [3.88, 5.35, 42.42], [3.88, 1.2, 40.52], [1.93, 2.57, 40.52], [1.93, 3.98, 38.62], [3.88, 5.35, 38.62], [3.88, 1.2, 36.72], [1.93, 2.57, 36.72], [1.93, 3.98, 34.82], [3.89, 5.34, 34.84], [3.89, 1.19, 32.96], [1.94, 2.56, 32.91], [1.94, 4.02, 31.03], [3.9, 5.38, 31.06], [3.9, 0.41, 53.12], [1.94, 3.37, 53.12]], "relaxed_positions_A": [[1.96, 4.55, 8.1], [0.0, 0.17, 7.36], [0.01, 1.43, 9.48], [1.96, 2.78, 9.63], [1.96, 4.15, 11.58], [0.0, 0.04, 11.52], [0.0, 1.44, 13.51], [1.96, 2.78, 13.51], [1.96, 4.12, 15.46], [0.0, 0.0, 15.46], [0.0, 1.44, 17.42], [1.96, 2.78, 17.42], [1.96, 4.12, 19.38], [0.0, 0.0, 19.38], [0.0, 1.44, 21.33], [1.96, 2.78, 21.33], [1.96, 4.12, 23.29], [0.0, 0.0, 23.29], [3.91, 1.43, 25.24], [1.95, 2.78, 25.24], [1.95, 4.12, 27.19], [3.9, 0.0, 27.2], [3.9, 1.35, 29.23], [1.94, 2.74, 29.14], [3.9, 1.24, 51.91], [1.95, 2.56, 51.91], [1.94, 4.0, 50.05], [3.9, 5.36, 50.05], [3.9, 1.21, 48.16], [1.94, 2.58, 48.16], [1.94, 3.99, 46.26], [3.89, 5.36, 46.27], [3.89, 1.2, 44.36], [1.94, 2.58, 44.37], [1.94, 3.99, 42.46], [3.89, 5.36, 42.47], [3.89, 1.2, 40.56], [1.94, 2.58, 40.56], [1.94, 3.99, 38.66], [3.89, 5.36, 38.66], [3.89, 1.2, 36.76], [1.94, 2.58, 36.76], [1.94, 3.98, 34.85], [3.9, 5.36, 34.87], [3.9, 1.2, 32.98], [1.94, 2.57, 32.93], [1.94, 4.02, 31.05], [3.9, 5.38, 31.07], [3.91, 0.42, 53.16], [1.95, 3.38, 53.16]], "largest_force_eV_per_A": 0.013}, "run_times": ["structure search with the learned potential PET-MAD and D3 (50 atoms): 102 s on 16 vCPUs (Intel Xeon).", "r²SCAN+rVV10 potentials and edges of a bulk crystal in our DFT code, 2 runs (2 to 4 atoms): 5 to 7 s each on 16 vCPUs (Intel Xeon).", "HSE06 band edges of a bulk crystal in our DFT code, 2 runs (2 to 4 atoms): 6 s each on 16 vCPUs (AMD EPYC, Intel Xeon).", "r²SCAN+rVV10 relaxation of a slab in our DFT code, 5 runs (24 to 50 atoms): 27 to 53 s each on 16 vCPUs (AMD EPYC, Intel Xeon).", "r²SCAN+rVV10 single point of a slab in our DFT code, 5 runs (24 to 50 atoms): 12 to 47 s each on 16 vCPUs (AMD EPYC)."]}